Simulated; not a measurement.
{"title": "He dissolved in ordered TiAlN₂, between its sites and at its vacancies", "series": ["He in conducting nitrides, at vacancies", "He in conducting nitrides, between the sites", "Light impurities in ordered TiAlN₂, at Al vacancies", "Light impurities in ordered TiAlN₂, at N vacancies", "Light impurities in ordered TiAlN₂, at Ti vacancies", "Light impurities in ordered TiAlN₂, between the sites"], "method": "Plane-wave PAW DFT in VASP 6.6.1, in a neutral periodic cell of the ideal crystal, of fixed size, with no spin–orbit coupling. The supercells have no spin, though PBEsol tested the guest's main structures for a moment. The learned potentials PET-MAD-S 1.6 and PET-OMAD-S 1.0 proposed structures and shaped the optimiser's steps, and give none of the values. r²SCAN relaxed them with quicker settings: a coarse 2×2×2 k-mesh, a smearing of 0.2 eV, a cutoff of 400 eV, and softer PAW datasets, some with fewer semicore shells. Those also gave the guest's force constants, by central differences with the host held still. Its final energies are single points at 500 eV, with the recommended or harder datasets, on a 5×5×5 mesh in the coarse mesh's density (Harris's energy), extrapolated from a smearing of 0.1 eV to none. For those each structure was given any symmetry that it had within 0.1 Å, and stretched to those datasets' lattice, which was relaxed at 800 eV. r²SCAN+rVV10, PBEsol and RPBE gave single points at those structures on the coarse mesh, stretched to each one's own lattice (for r²SCAN+rVV10 only to first order, by the pressure), and take r²SCAN's correction for the mesh and its force constants. Each relaxed its own gases and elements.", "search": "Each potential relaxed the guest from starts all over the crystal and within 2.8 Å of each vacancy, and shook the lowest forms. Forms with a neighbour of another element in the vacancy, and the guest at that neighbour's site, were also sought. r²SCAN screened the unlike low ones by single points, and relaxed the likeliest. A lower form can be missed, and the guest meets no other defect or guest. Twenty random cases were searched again, harder and from another seed but with the same potentials. They gave no lower interstitial, and one trap that was 0.04 eV lower. ", "definitions": "A solution energy is that of putting one guest atom in the crystal, in the lowest form found, and is positive where that costs energy. It's static unless it has the zero-point energies, of the guest and the gas alone. At a vacancy the guest may take the empty site or lie beside it, and the removed atom joins its own pure element (face-centred cubic Al; N₂ gas; hexagonal close-packed Ti), so those energies are lower in a crystal that is poor in that element, and the sites are not for one equilibrium. A binding energy is that gained when an interstitial guest meets a vacancy that is already there. A solubility is the guests per host atom in equilibrium with 1 bar of each named gas, for an ideal gas and guests that don't meet. Above about −2 it only says how far the guest's activity must fall for the solution to be dilute, and any compound that the guest forms with the host would cap it. Values at a temperature count the guest's own harmonic vibrations and its equivalent places, but not the host's vibrations, expansion, melting or changes of phase, which can be worth a decade or two. A relaxation volume is the defect's swelling of the crystal at a fixed shape: the rise in the cell's pressure times its volume, over the bulk modulus for an even scaling of the perfect crystal. A free crystal's can differ much where the crystal is anisotropic or its atoms shift under pressure, and a small one even in sign. The strain energy is roughly what the even swelling would release, and hasn't been taken off.", "known_errors": "We found no sound measurement for this sort of guest and host, so these values are unchecked. In tests, a still finer mesh moved solution and binding energies by up to 0.07 eV (6%) in eight cases, harder datasets at 600 eV by up to 0.04 eV (1%) in six, and a self-consistent density moved five solution energies by up to 0.03 eV (1%). Seventeen metals' vacancies were within 3% of a second program's. The fine mesh's own correction can be 0.6 eV (20 to 60%), so the other methods, which borrow it, aren't wholly independent. The cell's size wasn't tested. Relaxation volumes come from the coarse mesh, and were up to 12% off for five interstitials, and probably about 20% for copper's vacancy, though one doubtful test gave 50%.", "host": {"name": "ordered TiAlN₂", "structure": "rock salt with its two metals in the γ-LiFeO₂ order, as a model of the random alloy", "space_group": "I4_1/amd (141)", "r²SCAN lattice constants, Å": [4.155, 4.155, 8.318], "r²SCAN bulk modulus, under a uniform stretch with no relaxation, GPa": 278, "supercell": "128 sites, about 12 Å or more from their images", "formation energy, eV per atom": {"r²SCAN": -1.56, "r²SCAN+rVV10": -1.63, "PBEsol": -1.52, "RPBE": -1.14}, "r²SCAN mean Bader charges, e": {"Ti": 1.82, "Al": 2.46, "N": -2.14}}, "forms": {"as an interstitial": {"solution energy, eV": {"from He gas": {"static": {"r²SCAN": 5.19, "r²SCAN+rVV10": 5.18, "PBEsol": 5.03, "RPBE": 5.17}, "with zero-point energies": {"r²SCAN": 5.36, "r²SCAN+rVV10": 5.35, "PBEsol": 5.19, "RPBE": 5.33}}}, "agreement": "r²SCAN, r²SCAN+rVV10, PBEsol and RPBE put the static solution energy from He gas from 5.03 to 5.19 eV, a spread of 3% of r²SCAN's value.", "log₁₀ of the solubility in this form": {"under He": {"100 °C": {"r²SCAN": -77.8, "r²SCAN+rVV10": -77.8, "PBEsol": -75.8, "RPBE": -77.6}, "400 °C": {"r²SCAN": -46.0, "r²SCAN+rVV10": -46.0, "PBEsol": -45.0, "RPBE": -45.9}, "800 °C": {"r²SCAN": -31.3, "r²SCAN+rVV10": -31.3, "PBEsol": -30.7, "RPBE": -31.2}}}, "r²SCAN's lowest form": {"form": "The guest lies 1.71 Å from the nearest site, which is one of Ti.", "guest's nearest atoms' distances, Å": {"Ti": [1.81, 1.81], "N": [1.9, 1.9, 1.92, 1.92], "Al": [2.01, 2.01]}, "guest's Bader charge, e": -0.12, "guest's Bader volume, Å³": 3.0, "quanta of the guest's vibrations, meV": [105, 109, 118], "relaxation volume, Å³": 6.0, "strain energy of the fixed cell, eV": 0.03, "atoms around the guest (x y z from it, Å)": "Ti -0.91 -1.08 -1.13; Ti -0.91 1.08 1.13; N -0.94 1.10 -1.22; N -0.94 -1.10 1.22; N 1.26 -1.10 -0.95; N 1.26 1.10 0.95; Al 1.28 1.12 -1.07; Al 1.28 -1.12 1.07; N -2.95 -1.05 -0.94; N -2.95 1.05 0.94; Al -2.93 1.05 -1.05; Al -2.93 -1.05 1.05; Ti -0.88 3.13 -1.07; Ti -0.88 -3.13 1.07; N 1.22 1.04 -3.02; N 1.22 -1.04 3.02; Al -0.88 -1.06 3.14; Al -0.88 1.06 -3.14; N -0.87 -3.12 -1.14; N -0.87 3.12 1.14; N 1.22 3.13 -0.94; N 1.22 -3.13 0.94"}, "other low forms": [{"static energy over that form, eV": {"r²SCAN": 0.01, "r²SCAN+rVV10": 0.03, "PBEsol": 0.15, "RPBE": -0.02}, "in r²SCAN": {"form": "The guest lies 0.95 Å from the nearest site, which is one of Al.", "guest's nearest atoms' distances, Å": {"Al": [1.48], "N": [1.83, 1.83]}, "guest's Bader charge, e": -0.11, "guest's Bader volume, Å³": 3.4, "quanta of the guest's vibrations, meV": [61, 114, 146], "relaxation volume, Å³": 8.0, "strain energy of the fixed cell, eV": 0.05, "atoms around the guest (x y z from it, Å)": "Al 1.05 1.05 0.00; N -1.68 0.72 -0.10; N 0.72 -1.68 0.10; Ti -1.44 -1.44 0.00; N 0.70 0.69 -1.92; N 0.69 0.70 1.92; Ti 0.68 -1.42 -2.04; Ti -1.42 0.68 2.04; Al -1.44 0.68 -2.04; Al 0.68 -1.44 2.04; N 2.85 0.69 -0.10; N 0.69 2.85 0.10; N -1.41 -1.40 -2.17; N -1.40 -1.41 2.17; Ti 2.73 -1.47 0.00; Ti -1.47 2.73 0.00"}}]}, "at the Al vacancy": {"lone vacancy's formation energy, eV": {"r²SCAN": 0.95, "r²SCAN+rVV10": 1.09, "PBEsol": 1.53, "RPBE": 0.77}, "solution energy, with the making of the vacancy, eV": {"from He gas": {"static": {"r²SCAN": 2.16, "r²SCAN+rVV10": 2.24, "PBEsol": 2.65, "RPBE": 2.17}, "with zero-point energies": {"r²SCAN": 2.28, "r²SCAN+rVV10": 2.35, "PBEsol": 2.76, "RPBE": 2.28}}}, "binding energy, eV": {"static": {"r²SCAN": 3.98, "r²SCAN+rVV10": 4.03, "PBEsol": 3.9, "RPBE": 3.78}, "with zero-point energies": {"r²SCAN": 4.03, "r²SCAN+rVV10": 4.08, "PBEsol": 3.96, "RPBE": 3.83}}, "agreement": "r²SCAN, r²SCAN+rVV10, PBEsol and RPBE put the static binding energy from 3.78 to 4.03 eV, a spread of 6% of r²SCAN's value.", "log₁₀ of the vacancies per host atom that would trap half of the guests": {"100 °C": {"r²SCAN": -54.3, "r²SCAN+rVV10": -55.1, "PBEsol": -53.5, "RPBE": -51.6}, "400 °C": {"r²SCAN": -30.1, "r²SCAN+rVV10": -30.5, "PBEsol": -29.8, "RPBE": -28.6}, "800 °C": {"r²SCAN": -18.9, "r²SCAN+rVV10": -19.2, "PBEsol": -18.8, "RPBE": -18.0}}, "the lone vacancy, in r²SCAN": "Its lowest form found isn't the plain one. Site with no atom of its own within 0.7 Å: Ti (2.9 Å from the emptied site). An atom of Ti (0.0 Å from the emptied site) stands on a site of Al.", "in r²SCAN": {"form": "The guest is on a site of Ti, 0.0 Å from its centre. An atom of Ti (2.9 Å from the guest) stands on a site of Al.", "guest's nearest atoms' distances, Å": {"N": [2.17, 2.19, 2.19, 2.19, 2.26, 2.27], "Al": [2.81, 2.81, 2.82, 2.82]}, "guest's Bader charge, e": -0.06, "guest's Bader volume, Å³": 4.7, "quanta of the guest's vibrations, meV": [66, 79, 81], "relaxation volume, Å³": 1.5, "strain energy of the fixed cell, eV": 0.0, "atoms around the guest (x y z from it, Å)": "N 2.17 0.00 0.00; N -2.19 0.00 -0.06; N 0.01 -2.19 0.06; N 0.01 2.19 0.06; N 0.00 0.00 2.26; N -0.06 0.00 -2.27; Al -1.98 -1.99 -0.01; Al -1.98 1.99 -0.01; Al 1.99 2.00 0.01; Al 1.99 -2.00 0.01; Al 0.01 2.01 2.02; Al 0.01 -2.01 2.02; Al -2.03 0.00 -2.03; Ti 0.04 -2.01 -2.07; Ti 0.04 2.01 -2.07; Ti -2.03 0.00 2.07; Ti 2.06 0.00 -2.07; Ti 2.06 0.00 2.09"}}, "at the N vacancy": {"lone vacancy's formation energy, eV": {"r²SCAN": 4.16, "r²SCAN+rVV10": 4.33, "PBEsol": 3.82, "RPBE": 3.12}, "solution energy, with the making of the vacancy, eV": {"from He gas": {"static": {"r²SCAN": 7.92, "r²SCAN+rVV10": 8.07, "PBEsol": 7.33, "RPBE": 6.9}, "with zero-point energies": {"r²SCAN": 8.04, "r²SCAN+rVV10": 8.19, "PBEsol": 7.46, "RPBE": 7.02}}}, "binding energy, eV": {"static": {"r²SCAN": 1.43, "r²SCAN+rVV10": 1.44, "PBEsol": 1.51, "RPBE": 1.39}, "with zero-point energies": {"r²SCAN": 1.48, "r²SCAN+rVV10": 1.48, "PBEsol": 1.55, "RPBE": 1.43}}, "agreement": "r²SCAN, r²SCAN+rVV10, PBEsol and RPBE put the static binding energy from 1.39 to 1.51 eV, a spread of 8% of r²SCAN's value.", "log₁₀ of the vacancies per host atom that would trap half of the guests": {"100 °C": {"r²SCAN": -20.3, "r²SCAN+rVV10": -20.6, "PBEsol": -21.6, "RPBE": -19.8}, "400 °C": {"r²SCAN": -11.5, "r²SCAN+rVV10": -11.6, "PBEsol": -12.3, "RPBE": -11.2}, "800 °C": {"r²SCAN": -7.4, "r²SCAN+rVV10": -7.5, "PBEsol": -8.0, "RPBE": -7.2}}, "in r²SCAN": {"form": "The guest lies 1.09 Å from the nearest site, which is one of N. Site with no atom of its own within 0.7 Å: N (1.1 Å from the guest).", "guest's nearest atoms' distances, Å": {"Ti": [1.78, 1.8], "Al": [2.05], "N": [2.17, 2.2, 2.2]}, "guest's Bader charge, e": -0.15, "guest's Bader volume, Å³": 4.0, "quanta of the guest's vibrations, meV": [65, 78, 105], "relaxation volume, Å³": 4.2, "strain energy of the fixed cell, eV": 0.01, "atoms around the guest (x y z from it, Å)": "Ti 1.54 -0.53 0.71; Ti -0.67 -0.51 -1.59; Al -0.67 1.82 0.66; N -0.63 1.60 -1.33; N 1.46 -0.50 -1.56; N 1.43 1.59 0.53; Al 1.46 1.58 -1.45; Al -0.65 -2.63 0.65; Ti -2.70 -0.50 0.65; Al -0.65 -0.53 2.71; N -0.63 -2.58 -1.35; N 1.45 -2.58 0.54; N -0.63 1.59 2.59; N -2.68 1.59 0.54; N -2.71 -0.50 -1.56; N 1.47 -0.50 2.83; Al 1.45 -2.55 -1.44; Ti 1.44 1.57 2.71; Al -2.70 1.59 -1.44"}}, "at the Ti vacancy": {"lone vacancy's formation energy, eV": {"r²SCAN": 2.19, "r²SCAN+rVV10": 2.36, "PBEsol": 2.95, "RPBE": 2.07}, "solution energy, with the making of the vacancy, eV": {"from He gas": {"static": {"r²SCAN": 3.4, "r²SCAN+rVV10": 3.51, "PBEsol": 4.07, "RPBE": 3.47}, "with zero-point energies": {"r²SCAN": 3.51, "r²SCAN+rVV10": 3.62, "PBEsol": 4.19, "RPBE": 3.58}}}, "binding energy, eV": {"static": {"r²SCAN": 3.98, "r²SCAN+rVV10": 4.03, "PBEsol": 3.91, "RPBE": 3.78}, "with zero-point energies": {"r²SCAN": 4.03, "r²SCAN+rVV10": 4.08, "PBEsol": 3.96, "RPBE": 3.82}}, "agreement": "r²SCAN, r²SCAN+rVV10, PBEsol and RPBE put the static binding energy from 3.78 to 4.03 eV, a spread of 6% of r²SCAN's value.", "log₁₀ of the vacancies per host atom that would trap half of the guests": {"100 °C": {"r²SCAN": -54.3, "r²SCAN+rVV10": -55.1, "PBEsol": -53.6, "RPBE": -51.5}, "400 °C": {"r²SCAN": -30.1, "r²SCAN+rVV10": -30.5, "PBEsol": -29.8, "RPBE": -28.6}, "800 °C": {"r²SCAN": -18.9, "r²SCAN+rVV10": -19.2, "PBEsol": -18.8, "RPBE": -18.0}}, "the lone vacancy, in r²SCAN": "Its lowest form found isn't the plain one. Site with no atom of its own within 0.7 Å: Al (2.9 Å from the emptied site). An atom of Al (0.1 Å from the emptied site) stands on a site of Ti.", "in r²SCAN": {"form": "The guest is on a site of Al, 0.01 Å from its centre. An atom of Al (2.8 Å from the guest) stands on a site of Ti.", "guest's nearest atoms' distances, Å": {"N": [2.17, 2.18, 2.22, 2.23, 2.23, 2.23]}, "guest's Bader charge, e": -0.06, "guest's Bader volume, Å³": 4.7, "quanta of the guest's vibrations, meV": [72, 74, 81], "relaxation volume, Å³": -1.6, "strain energy of the fixed cell, eV": 0.0, "atoms around the guest (x y z from it, Å)": "N -0.01 0.00 2.17; N 0.03 0.00 -2.18; N 2.22 0.00 0.04; N 0.00 -2.23 -0.08; N 0.00 2.23 -0.08; N -2.23 0.00 0.10; Ti -2.02 0.00 -1.97; Al 2.03 0.00 -1.99; Al 0.02 -1.99 -2.03; Al 0.02 1.99 -2.03; Al 2.00 0.00 2.03; Ti -0.01 2.04 2.01; Ti -0.01 -2.04 2.01; Al -2.01 0.00 2.05; Ti -2.03 -2.03 0.00; Ti -2.03 2.03 0.00; Ti 2.02 2.06 0.05; Ti 2.02 -2.06 0.05"}}}, "run_times": ["a perfect crystal, relaxed in r²SCAN in VASP, 4 runs (1 to 8 atoms): 50 to 2,509 s each on 32 vCPUs (AMD EPYC).", "a perfect crystal, relaxed in PBEsol in VASP, 3 runs (1 to 8 atoms): 27 to 818 s each on 32 vCPUs (AMD EPYC).", "a perfect crystal, relaxed in RPBE in VASP, 3 runs (1 to 8 atoms): 27 to 925 s each on 32 vCPUs (AMD EPYC).", "a perfect crystal, relaxed in r²SCAN+rVV10 in VASP, 3 runs (1 to 8 atoms): 52 to 1,733 s each on 32 vCPUs (AMD EPYC).", "a reference gas, relaxed in r²SCAN in VASP, with its vibrations, 2 runs (1 to 2 atoms): 48 to 351 s each on 16 vCPUs (AMD EPYC).", "a reference gas, relaxed in PBEsol in VASP, with its vibrations, 2 runs (1 to 2 atoms): 33 to 131 s each on 16 vCPUs (AMD EPYC).", "a reference gas, relaxed in RPBE in VASP, with its vibrations, 2 runs (1 to 2 atoms): 43 to 185 s each on 16 vCPUs (AMD EPYC).", "a reference gas, relaxed in r²SCAN+rVV10 in VASP, with its vibrations, 2 runs (1 to 2 atoms): 65 to 1,448 s each on 16 vCPUs (AMD EPYC).", "single points in r²SCAN and r²SCAN+rVV10 in VASP, with Bader charges by critic2, and r²SCAN's levels on the fine mesh, 11 runs (127 to 129 atoms): 3,148 to 7,041 s each on 32 vCPUs (AMD EPYC, Intel Xeon).", "a PBEsol single point in VASP, on the coarse mesh, 11 runs (127 to 129 atoms): 578 to 1,342 s each on 16 vCPUs (AMD EPYC, Intel Xeon).", "a RPBE single point in VASP, on the coarse mesh, 11 runs (127 to 129 atoms): 612 to 1,480 s each on 16 vCPUs (AMD EPYC, Intel Xeon).", "a search for forms and paths with the learned potential PET-MAD-S 1.6, which only proposes structures (129 atoms): 566 s on 8 vCPUs (AMD EPYC).", "a search for forms and paths with the learned potential PET-OMAD-S 1.0, which only proposes structures (129 atoms): 392 s on 8 vCPUs (AMD EPYC).", "the choice of the next runs, with any further paths from the learned potential PET-MAD-S 1.6, 4 runs: 1 to 173 s each on 4 vCPUs (AMD EPYC, Intel Xeon).", "a r²SCAN single point in VASP, to screen a proposed structure, 22 runs (127 to 129 atoms): 641 to 1,267 s each on 16 vCPUs (AMD EPYC, Intel Xeon).", "a r²SCAN relaxation in VASP, with the guest's force constants, 7 runs (128 to 129 atoms): 1,598 to 2,976 s each on 32 vCPUs (AMD EPYC).", "a r²SCAN search for a saddle in VASP, with the guest's force constants and a descent to its ends, 2 runs (129 atoms): 5,931 to 5,993 s each on 32 vCPUs (AMD EPYC).", "PBEsol single points in VASP, with and without spin, 5 runs (128 to 129 atoms): 1,582 to 2,162 s each on 16 vCPUs (AMD EPYC, Intel Xeon).", "a search for single sites' forms with the learned potential PET-MAD-S 1.6, which only proposes structures, 3 runs (127 atoms): 409 to 637 s each on 4 vCPUs (AMD EPYC, Intel Xeon).", "a search for single sites' forms with the learned potential PET-OMat-S 1.0, which only proposes structures, 6 runs (127 atoms): 45 to 421 s each on 4 vCPUs (AMD EPYC, Intel Xeon).", "a r²SCAN relaxation in VASP, 4 runs (127 atoms): 893 to 1,610 s each on 32 vCPUs (AMD EPYC, Intel Xeon).", "a search for the guest's forms at a vacancy with the learned potential PET-MAD-S 1.6, which only proposes structures, 6 runs (128 atoms): 241 to 582 s each on 8 vCPUs (AMD EPYC).", "a search for the guest's forms at a vacancy with the learned potential PET-OMAD-S 1.0, which only proposes structures, 3 runs (128 atoms): 162 to 188 s each on 8 vCPUs (AMD EPYC)."]}